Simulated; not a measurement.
{"formula": "Ra3SrCa2Mo2O12", "space_group": "P-4m2", "property": "effective masses", "method": {"name": "r²SCAN without spin–orbit coupling or phonons, as the bare bands' conductivity masses, averaged over each edge's carriers at 300 K", "program": "The DFT code and BoltzTraP2 26.3.1", "known_error": "In our tests against HSE06 with spin–orbit coupling, r²SCAN's mean masses were 8% off for the electrons of 12 semiconductors and 13% off for the holes of nine, which were mostly too light."}, "notes": ["A carrier's mass is the harmonic mean over directions.", "The distance to the next band is the least at one k-point, among the states within 0.1 eV of the edge.", "The calculated cell is nearly 2 copies of a smaller one. That folds the bands, so the next band can be the same one, brought from another wavevector.", "The remaining notes are on the crystal's structure and ground state.", "Nearly all the compounds of Ra from which the hull is built are copies of like elements' compounds, so a missing competing phase is likelier than usual.", "The gap in r²SCAN is typically 20 to 30% too narrow, by our tests."], "values": {"electron_mass_mₑ": 0.95, "electron_masses_by_direction_mₑ": {"in the ab plane": 0.93, "along c": 1.0}, "electron_density_of_states_mass_mₑ": 2.0, "effective_density_of_conduction_states_at_300_K_per_cm3": 7.1e+19, "distance_to_the_next_conduction_band_eV": 0.01, "hole_mass_mₑ": 2.8, "hole_masses_by_direction_mₑ": {"in the ab plane": 2.7, "along c": 2.8}, "hole_density_of_states_mass_mₑ": 9.7, "effective_density_of_valence_states_at_300_K_per_cm3": 7.6e+20, "distance_to_the_next_valence_band_eV": 0.0}, "structure": {"cell": {"a": 5.962, "c": 8.427}, "sites": [["Ra", "1a", 0, 0, 0], ["Ra", "1b", 0.5, 0.5, 0], ["Ra", "1c", 0.5, 0.5, 0.5], ["Sr", "1d", 0, 0, 0.5], ["Ca", "2g", 0, 0.5, 0.2497], ["Mo", "2g", 0, 0.5, 0.7446], ["O", "2g", 0, 0.5, 0.5184], ["O", "2g", 0, 0.5, 0.9748], ["O", "8l", 0.2263, 0.2698, 0.7446]], "relaxed_in": "r²SCAN", "starting_structure": "a guess, made by putting other elements into another crystal's structure, with its cell estimated from like compounds, by learned potentials and a fit to DFT's volumes"}, "ground_state": {"method": "r²SCAN", "program": "dft", "energy_above_hull_meV_per_atom": 21, "magnetic_order": "none"}, "notes_on_the_results": {"notes": ["Three bands meet at the valence top, to within 5 meV."]}, "run_times": {"this_property": ["r²SCAN single point with band energies (20 atoms, 36 k-points, bands at 30 k-points): 99 s on 4 vCPUs (Intel Xeon).", "r²SCAN single point with band energies, 4 runs (20 atoms, 36 k-points): from 52 s to 2.0 min (both of those: bands at 320 k-points) on 16 vCPUs, summing to 5.9 min.", "BoltzTraP2, band interpolation and Boltzmann transport (20 atoms, 12 bands, 447 irreducible k-points): 5 s on 4 vCPUs (AMD EPYC).", "Together these used 1.7 vCPU-hours."]}}